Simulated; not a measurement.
{"material": "R-3m GeSb₂Te₄(0001) on P6₃/mmc CuAlO₂(10-10)", "family": "junctions of semiconductors and insulators", "design": {"substrate": "CuAlO2 P6_3/mmc", "film": "GeSb2Te4", "fit": 1}, "method": "One abrupt interface between two stoichiometric slabs in vacuum, at 0 K, with the film strained to the substrate. Indices are on the axes of each space group's standard setting. Each crystal was relaxed beforehand in r²SCAN+rVV10 in VASP. The learned potential PET-MAD ranked its faces and endings, and with D3 chose the arrangement, and but for magnetic metals and some other magnets set the film's thinning and inner displacements and each slab's far face, which DFT holds as they are. r²SCAN+rVV10 in our DFT code (PAW, 480 eV, dipole correction) relaxed up to 6 Å on each side of the interface, and the same atoms of each slab alone, for up to three pairs of endings. The values are those of the pair with the highest work of separation less the cost of its two cuts, which is the potential's less what the bare slabs gain in DFT. Band edges are those of the unstrained bulk crystals in HSE06, plus any spin–orbit shift, lined up by the atoms' potentials in each slab's middle, and followed to the interface along any field there. The spin–orbit shifts of GeSb₂Te₄ are HSE06's own, on that build. They're how far the whole zone's edges move, against the mean potential, when the coupling is turned on. The spin–orbit shifts of CuAlO₂ are from r²SCAN in VASP.", "check_against_measurements": {"summary": "The valence offsets were compared with published measurements on 103 pairs, whatever face was measured, and the conduction offsets on 40, many of them derived from measured gaps. They were 0.91 and 0.93 eV off (root mean square). Half of the valence offsets were within 0.38 eV, but 19 missed by over 1 eV, and the worst by 3.9 eV. Sorted afterwards, those with a face that is said to be made neutral by a partly filled plane, or with a warning of a field, did no better than predicting no change, and those with a gap of over 6 eV were about 1.2 eV off. The work and the dipole are unchecked. About a fifth of the library was added after this comparison: most of its magnets, ordered alloys and semimetals, every crystal of over 24 atoms, and those with Pr, Nd or a noble gas.", "properties": {"valence offset": {"bar": "missed, with a mean error in a change of 0.92 eV, against a bar of 0.35 and 1.76 for predicting no change", "least_change_taken_as_resolved": "0.95 eV"}, "conduction offset": {"bar": "missed, with a mean error in a change of 0.70 eV, against a bar of 0.35 and 1.42 for predicting no change", "least_change_taken_as_resolved": "0.95 eV"}}}, "known_limit": "Our DFT code often warns that a k-mesh, which is shifted off Γ, lacks the crystal's symmetry. For 107 bulk crystals with that warning, the HSE06 gaps were within 0.1 eV of VASP's. Its effect on the slabs is untested.", "warnings": ["GeSb₂Te₄ is a small ordered cell, which stands for a crystal whose mixed atoms are usually disordered. Its gap and band edges may differ from a random one's by a few tenths of an eV.", "Nothing tests how far the two crystals would react in time, or whether this interface could be grown. Other faces, endings or oxygen contents can give very different values."], "caution": "Some of these results are doubtful; see the notes after them.", "substrate": {"formula": "CuAlO2", "space_group": "P6_3/mmc", "lattice_lengths_A": [2.834, 2.834, 11.297], "face": "(10-10)", "cells_in_the_ending": 1, "outer_planes_before_relaxing": "CuO₂, Al₂ at 0.8 Å, CuO₂ at 1.6 Å, CuO₂ at 2.5 Å", "on_the_relaxed_bare_face": "each element's outermost atom lies at a depth of 0.0 Å for Cu, 0.0 Å for O and 0.8 Å for Al", "hse06_gap_eV": 3.5, "r2scan_rvv10_gap_without_spin_orbit_coupling_eV": 2.26, "spin_orbit_coupling_included": true, "bare_ionisation_energy_eV": 6.17, "bare_electron_affinity_eV": 2.67}, "film": {"formula": "GeSb2Te4", "space_group": "R-3m", "lattice_lengths_A": [4.26, 4.26, 41.25], "face": "(0001)", "cells_in_the_ending": 1, "outer_planes_before_relaxing": "Te, Sb at 1.7 Å", "on_the_relaxed_bare_face": "each element's outermost atom lies at a depth of 0.0 Å for Te, 1.7 Å for Sb and 5.3 Å for Ge", "note": "The lattice lengths are the unstrained crystal's, and the bare levels the strained film's.", "hse06_gap_eV": 0.12, "r2scan_rvv10_gap_without_spin_orbit_coupling_eV": 0.31, "spin_orbit_coupling_included": true, "bare_ionisation_energy_eV": 4.64, "bare_electron_affinity_eV": 4.51}, "fit": "6 cells of GeSb₂Te₄(0001) on 3 of CuAlO₂(10-10), with [1-210] along [1-210], in 96.0 Å² and 276 atoms; the film is strained by +4.4% and −2.4% in the plane and −0.9% along its normal", "values": {"valence_offset_eV": 1.51, "conduction_offset_eV": -1.87, "work_of_separation_J_per_m2": 0.39, "shortest_distance_across_A": 2.78, "interface_dipole_eV": -0.03, "alignment": "straddling (type I), with the lower conduction edge in GeSb₂Te₄ and the higher valence edge in GeSb₂Te₄"}, "standard_errors": {}, "definitions": {"valence_offset_eV": "The film's valence edge less the substrate's.", "conduction_offset_eV": "The film's conduction edge less the substrate's.", "work_of_separation_J_per_m2": "The energy to part the interface into two relaxed slabs, with the film still strained.", "shortest_distance_across_A": "The shortest distance between an atom of the substrate and one of the film.", "interface_dipole_eV": "How far joining raises the film's levels against the substrate's, from where a common vacuum level puts them."}, "search": ["the learned potential PET-MAD, with D3's dispersion, relaxed 32 placings, and has a work of separation of 0.37 J/m² for this one", "CuAlO₂ ends, before relaxing and in one cell of its face, in CuO₂, Al₂ at 0.8 Å, CuO₂ at 1.6 Å, CuO₂ at 2.5 Å", "GeSb₂Te₄ ends, before relaxing and in one cell of its face, in Te, Sb at 1.7 Å"], "other_endings": [], "bonding": "shortest distance across 2.78 Å (Te–Cu, the film's atom first); contacts within 1.17 times their covalent radii and 0.7 Å of both atoms' shortest: Te–Cu 2.1 per nm² at 2.78–2.79 Å", "structure": {"cell_A": [[-8.501, 0.0, 0.0], [-2.834, -11.297, 0.0], [0.0, 0.0, 60.48]], "symbols": "Cu O O Al Al Cu O O Cu O O Al Al Cu O O Cu O O Al Al Cu O O Cu O O Al Al Cu O O Cu O O Al Al Cu O O Cu O O Al Al Cu O O Cu O O Al Al Cu O O Cu O O Al Al Cu O O Cu O O Al Al Cu O O Cu O O Al Al Cu O O Cu O O Al Al Cu O O Cu O O Al Al Cu O O Cu O O Al Al Cu O O Cu O O Al Al Cu O O Cu O O Al Al Cu O O Cu O O Al Al Cu O O Cu O O Al Al Cu O O Cu O O Al Al Cu O O Cu O O Al Al Cu O O Cu O O Al Al Cu O O Cu O O Al Al Cu O O Cu O O Al Al Cu O O Cu O O Al Al Cu O O Cu O O Al Al Cu O O Te Sb Te Ge Te Sb Te Te Sb Te Ge Te Sb Te Te Sb Te Ge Te Sb Te Te Sb Te Ge Te Sb Te Te Sb Te Ge Te Sb Te Te Sb Te Ge Te Sb Te Te Sb Te Ge Te Sb Te Te Sb Te Ge Te Sb Te Te Sb Te Ge Te Sb Te Te Sb Te Ge Te Sb Te Te Sb Te Ge Te Sb Te Te Sb Te Ge Te Sb Te", "substrate_atoms": 192, "positions_from_the_learned_potential_A": [[-8.5, -8.48, 7.34], [-8.5, -10.34, 7.37], [-8.5, -6.62, 7.37], [-7.08, -11.09, 8.19], [-7.09, -5.86, 8.19], [-5.67, -2.83, 9.0], [-5.67, -0.95, 8.9], [-5.67, -4.7, 8.9], [-7.08, -8.48, 9.88], [-7.08, -10.33, 9.88], [-7.08, -6.62, 9.88], [-5.67, -0.02, 10.64], [-8.5, -5.63, 10.64], [-7.08, -2.83, 11.44], [-7.08, -0.98, 11.45], [-7.08, -4.67, 11.45], [-8.5, -8.47, 12.28], [-8.5, -10.34, 12.28], [-8.5, -6.61, 12.28], [-4.25, 0.0, 13.1], [-7.08, -5.65, 13.1], [-5.67, -2.82, 13.92], [-5.67, -0.96, 13.92], [-5.67, -4.69, 13.92], [-7.08, -8.47, 14.73], [-7.08, -10.33, 14.73], [-7.08, -6.61, 14.73], [-5.67, 0.0, 15.55], [-8.5, -5.65, 15.55], [-7.08, -2.82, 16.37], [-7.08, -0.96, 16.37], [-7.08, -4.69, 16.37], [-8.5, -8.47, 17.19], [-8.5, -10.33, 17.19], [-8.5, -6.61, 17.19], [-4.25, 0.0, 18.01], [-7.08, -5.65, 18.01], [-5.67, -2.82, 18.82], [-5.67, -0.96, 18.82], [-5.67, -4.69, 18.82], [-7.08, -8.47, 19.64], [-7.08, -10.33, 19.64], [-7.08, -6.61, 19.64], [-5.67, 0.0, 20.46], [-8.5, -5.65, 20.46], [-7.08, -2.82, 21.28], [-7.08, -0.96, 21.28], [-7.08, -4.69, 21.28], [-8.5, -8.47, 22.12], [-8.5, -10.32, 22.11], [-8.5, -6.62, 22.11], [-7.08, -11.28, 22.92], [-7.08, -5.67, 22.92], [-5.67, -2.83, 23.69], [-5.66, -0.97, 23.68], [-5.67, -4.68, 23.69], [-7.08, -8.48, 24.56], [-7.08, -10.35, 24.66], [-7.08, -6.61, 24.65], [-5.66, -0.2, 25.36], [-8.5, -5.47, 25.37], [-7.08, -2.83, 26.28], [-7.08, -0.96, 26.16], [-7.08, -4.71, 26.18], [-5.67, -8.48, 7.34], [-5.67, -10.34, 7.37], [-5.67, -6.62, 7.37], [-4.25, -11.09, 8.19], [-4.25, -5.86, 8.19], [-2.84, -2.83, 9.0], [-2.83, -0.95, 8.9], [-2.84, -4.7, 8.9], [-4.25, -8.48, 9.88], [-4.25, -10.33, 9.88], [-4.25, -6.62, 9.88], [-2.83, -0.02, 10.64], [-5.67, -5.63, 10.64], [-4.25, -2.83, 11.44], [-4.25, -0.98, 11.45], [-4.25, -4.67, 11.45], [-5.67, -8.47, 12.28], [-5.67, -10.34, 12.28], [-5.67, -6.61, 12.28], [-1.42, 0.0, 13.1], [-4.25, -5.65, 13.1], [-2.83, -2.82, 13.92], [-2.83, -0.96, 13.92], [-2.83, -4.69, 13.92], [-4.25, -8.47, 14.73], [-4.25, -10.33, 14.73], [-4.25, -6.61, 14.73], [-2.83, 0.0, 15.55], [-5.67, -5.65, 15.55], [-4.25, -2.82, 16.37], [-4.25, -0.96, 16.37], [-4.25, -4.69, 16.37], [-5.67, -8.47, 17.19], [-5.67, -10.33, 17.19], [-5.67, -6.61, 17.19], [-1.42, 0.0, 18.01], [-4.25, -5.65, 18.01], [-2.83, -2.82, 18.82], [-2.83, -0.96, 18.82], [-2.83, -4.69, 18.82], [-4.25, -8.47, 19.64], [-4.25, -10.33, 19.64], [-4.25, -6.61, 19.64], [-2.83, 0.0, 20.46], [-5.67, -5.65, 20.46], [-4.25, -2.82, 21.28], [-4.25, -0.96, 21.28], [-4.25, -4.69, 21.28], [-5.67, -8.47, 22.12], [-5.67, -10.32, 22.11], [-5.67, -6.62, 22.11], [-4.25, -11.27, 22.92], [-4.25, -5.67, 22.92], [-2.83, -2.82, 23.69], [-2.83, -0.97, 23.69], [-2.83, -4.68, 23.68], [-4.25, -8.47, 24.56], [-4.25, -10.34, 24.65], [-4.25, -6.59, 24.66], [-2.83, -0.18, 25.37], [-5.66, -5.46, 25.37], [-4.25, -2.82, 26.27], [-4.25, -0.96, 26.18], [-4.25, -4.68, 26.18], [-2.83, -8.48, 7.34], [-2.83, -10.34, 7.37], [-2.84, -6.62, 7.37], [-9.92, -11.09, 8.19], [-9.92, -5.86, 8.19], [-8.5, -2.83, 9.0], [-8.5, -0.95, 8.9], [-8.5, -4.7, 8.9], [-9.92, -8.48, 9.88], [-9.92, -10.33, 9.88], [-9.92, -6.62, 9.88], [-8.5, -0.02, 10.64], [-2.83, -5.63, 10.64], [-1.42, -2.83, 11.44], [-1.42, -0.98, 11.45], [-1.42, -4.67, 11.45], [-2.83, -8.47, 12.28], [-2.83, -10.34, 12.28], [-2.83, -6.61, 12.28], [-7.08, 0.0, 13.1], [-9.92, -5.65, 13.1], [-8.5, -2.82, 13.92], [-8.5, -0.96, 13.92], [-8.5, -4.69, 13.92], [-9.92, -8.47, 14.73], [-9.92, -10.33, 14.73], [-9.92, -6.61, 14.73], [-8.5, 0.0, 15.55], [-2.83, -5.65, 15.55], [-1.42, -2.82, 16.37], [-1.42, -0.96, 16.37], [-1.42, -4.69, 16.37], [-2.83, -8.47, 17.19], [-2.83, -10.33, 17.19], [-2.83, -6.61, 17.19], [-7.08, 0.0, 18.01], [-9.92, -5.65, 18.01], [-8.5, -2.82, 18.82], [-8.5, -0.96, 18.82], [-8.5, -4.69, 18.82], [-9.92, -8.47, 19.64], [-9.92, -10.33, 19.64], [-9.92, -6.61, 19.64], [-8.5, 0.0, 20.46], [-2.83, -5.65, 20.46], [-1.41, -2.82, 21.28], [-1.42, -0.96, 21.28], [-1.42, -4.69, 21.28], [-2.83, -8.47, 22.12], [-2.83, -10.32, 22.11], [-2.83, -6.62, 22.11], [-9.92, -11.28, 22.92], [-9.92, -5.67, 22.92], [-8.5, -2.82, 23.69], [-8.5, -0.97, 23.69], [-8.5, -4.68, 23.69], [-9.92, -8.47, 24.55], [-9.91, -10.34, 24.65], [-9.92, -6.6, 24.65], [-8.5, -0.17, 25.37], [-2.83, -5.45, 25.36], [-1.41, -2.82, 26.29], [-1.41, -0.94, 26.18], [-1.41, -4.69, 26.17], [-8.2, -4.26, 53.14], [-6.05, -2.97, 51.46], [-8.15, -1.7, 49.47], [-8.39, -4.17, 47.83], [-6.2, -2.92, 46.15], [-6.38, -5.42, 44.15], [-8.45, -4.15, 42.48], [-6.12, -2.95, 39.54], [-8.2, -1.68, 37.87], [-8.38, -4.18, 35.88], [-6.19, -2.92, 34.2], [-6.42, -5.39, 32.58], [-8.53, -4.15, 30.58], [-6.33, -2.84, 28.93], [-2.06, -8.02, 53.14], [-8.41, -6.74, 51.46], [-2.01, -5.46, 49.47], [-2.25, -7.94, 47.83], [-8.56, -6.68, 46.15], [-8.74, -9.18, 44.15], [-2.31, -7.92, 42.48], [-8.48, -6.72, 39.54], [-2.06, -5.44, 37.87], [-2.24, -7.95, 35.88], [-8.55, -6.68, 34.2], [-8.78, -9.16, 32.57], [-2.39, -7.92, 30.54], [-8.74, -6.64, 28.87], [-1.59, -0.49, 53.14], [-10.77, -10.5, 51.46], [-4.37, -9.23, 49.47], [-1.78, -0.41, 47.83], [-10.92, -10.45, 46.15], [-8.26, -1.65, 44.15], [-1.84, -0.38, 42.48], [-10.85, -10.48, 39.54], [-4.42, -9.21, 37.87], [-1.76, -0.42, 35.88], [-10.91, -10.45, 34.2], [-8.3, -1.62, 32.53], [-1.91, -0.35, 30.55], [-11.09, -10.35, 28.87], [-3.95, -4.26, 53.14], [-1.8, -2.97, 51.46], [-3.9, -1.7, 49.47], [-4.14, -4.17, 47.83], [-1.95, -2.92, 46.15], [-2.13, -5.42, 44.15], [-4.2, -4.15, 42.48], [-1.87, -2.95, 39.54], [-3.95, -1.68, 37.87], [-4.13, -4.18, 35.88], [-1.94, -2.92, 34.2], [-2.15, -5.4, 32.57], [-4.28, -4.17, 30.62], [-2.16, -2.84, 28.94], [-6.31, -8.02, 53.14], [-4.16, -6.74, 51.46], [-6.26, -5.46, 49.47], [-6.5, -7.94, 47.83], [-4.31, -6.68, 46.15], [-4.49, -9.18, 44.15], [-6.56, -7.92, 42.48], [-4.23, -6.72, 39.54], [-6.31, -5.44, 37.87], [-6.49, -7.95, 35.88], [-4.3, -6.68, 34.2], [-4.52, -9.16, 32.57], [-6.64, -7.91, 30.54], [-4.51, -6.64, 28.89], [-5.84, -0.49, 53.14], [-6.52, -10.5, 51.46], [-8.62, -9.23, 49.47], [-6.03, -0.41, 47.83], [-6.67, -10.45, 46.15], [-4.01, -1.65, 44.15], [-6.09, -0.38, 42.48], [-6.6, -10.48, 39.54], [-8.68, -9.21, 37.87], [-6.01, -0.42, 35.88], [-6.66, -10.45, 34.2], [-4.05, -1.63, 32.55], [-6.15, -0.36, 30.55], [-6.82, -10.31, 28.86]], "relaxed_positions_A": [[-8.5, -8.48, 7.34], [-8.5, -10.34, 7.37], [-8.5, -6.62, 7.37], [-7.08, -11.09, 8.19], [-7.09, -5.86, 8.19], [-5.67, -2.83, 9.0], [-5.67, -0.95, 8.9], [-5.67, -4.7, 8.9], [-7.08, -8.48, 9.88], [-7.08, -10.33, 9.88], [-7.08, -6.62, 9.88], [-5.67, -0.02, 10.64], [-8.5, -5.63, 10.64], [-7.08, -2.83, 11.44], [-7.08, -0.98, 11.45], [-7.08, -4.67, 11.45], [-8.5, -8.47, 12.28], [-8.5, -10.34, 12.28], [-8.5, -6.61, 12.28], [-4.25, 0.0, 13.1], [-7.08, -5.65, 13.1], [-5.67, -2.82, 13.92], [-5.67, -0.96, 13.92], [-5.67, -4.69, 13.92], [-7.08, -8.47, 14.73], [-7.08, -10.33, 14.73], [-7.08, -6.61, 14.73], [-5.67, 0.0, 15.55], [-8.5, -5.65, 15.55], [-7.08, -2.82, 16.37], [-7.08, -0.96, 16.37], [-7.08, -4.69, 16.37], [-8.5, -8.47, 17.19], [-8.5, -10.33, 17.19], [-8.5, -6.61, 17.19], [-4.25, 0.0, 18.01], [-7.08, -5.65, 18.01], [-5.67, -2.82, 18.82], [-5.67, -0.96, 18.82], [-5.67, -4.69, 18.82], [-7.08, -8.47, 19.64], [-7.08, -10.33, 19.64], [-7.08, -6.61, 19.64], [-5.67, 0.0, 20.46], [-8.5, -5.65, 20.46], [-7.08, -2.82, 21.28], [-7.08, -0.96, 21.28], [-7.08, -4.69, 21.28], [-8.5, -8.47, 22.11], [-8.5, -10.32, 22.11], [-8.5, -6.62, 22.11], [-7.08, -11.27, 22.92], [-7.08, -5.67, 22.92], [-5.67, -2.82, 23.68], [-5.67, -0.97, 23.68], [-5.67, -4.68, 23.69], [-7.08, -8.48, 24.55], [-7.08, -10.35, 24.65], [-7.08, -6.61, 24.64], [-5.67, -0.2, 25.36], [-8.5, -5.47, 25.36], [-7.09, -2.83, 26.22], [-7.09, -0.96, 26.16], [-7.08, -4.7, 26.17], [-5.67, -8.48, 7.34], [-5.67, -10.34, 7.37], [-5.67, -6.62, 7.37], [-4.25, -11.09, 8.19], [-4.25, -5.86, 8.19], [-2.84, -2.83, 9.0], [-2.83, -0.95, 8.9], [-2.84, -4.7, 8.9], [-4.25, -8.48, 9.88], [-4.25, -10.33, 9.88], [-4.25, -6.62, 9.88], [-2.83, -0.02, 10.64], [-5.67, -5.63, 10.64], [-4.25, -2.83, 11.44], [-4.25, -0.98, 11.45], [-4.25, -4.67, 11.45], [-5.67, -8.47, 12.28], [-5.67, -10.34, 12.28], [-5.67, -6.61, 12.28], [-1.42, 0.0, 13.1], [-4.25, -5.65, 13.1], [-2.83, -2.82, 13.92], [-2.83, -0.96, 13.92], [-2.83, -4.69, 13.92], [-4.25, -8.47, 14.73], [-4.25, -10.33, 14.73], [-4.25, -6.61, 14.73], [-2.83, 0.0, 15.55], [-5.67, -5.65, 15.55], [-4.25, -2.82, 16.37], [-4.25, -0.96, 16.37], [-4.25, -4.69, 16.37], [-5.67, -8.47, 17.19], [-5.67, -10.33, 17.19], [-5.67, -6.61, 17.19], [-1.42, 0.0, 18.01], [-4.25, -5.65, 18.01], [-2.83, -2.82, 18.82], [-2.83, -0.96, 18.82], [-2.83, -4.69, 18.82], [-4.25, -8.47, 19.64], [-4.25, -10.33, 19.64], [-4.25, -6.61, 19.64], [-2.83, 0.0, 20.46], [-5.67, -5.65, 20.46], [-4.25, -2.82, 21.28], [-4.25, -0.96, 21.28], [-4.25, -4.69, 21.28], [-5.67, -8.47, 22.11], [-5.67, -10.32, 22.11], [-5.67, -6.62, 22.11], [-4.25, -11.27, 22.92], [-4.25, -5.67, 22.92], [-2.83, -2.82, 23.68], [-2.83, -0.96, 23.69], [-2.83, -4.68, 23.68], [-4.25, -8.46, 24.55], [-4.25, -10.33, 24.64], [-4.25, -6.6, 24.65], [-2.83, -0.19, 25.36], [-5.66, -5.46, 25.36], [-4.25, -2.82, 26.25], [-4.25, -0.97, 26.18], [-4.25, -4.67, 26.17], [-2.83, -8.48, 7.34], [-2.83, -10.34, 7.37], [-2.84, -6.62, 7.37], [-9.92, -11.09, 8.19], [-9.92, -5.86, 8.19], [-8.5, -2.83, 9.0], [-8.5, -0.95, 8.9], [-8.5, -4.7, 8.9], [-9.92, -8.48, 9.88], [-9.92, -10.33, 9.88], [-9.92, -6.62, 9.88], [-8.5, -0.02, 10.64], [-2.83, -5.63, 10.64], [-1.42, -2.83, 11.44], [-1.42, -0.98, 11.45], [-1.42, -4.67, 11.45], [-2.83, -8.47, 12.28], [-2.83, -10.34, 12.28], [-2.83, -6.61, 12.28], [-7.08, 0.0, 13.1], [-9.92, -5.65, 13.1], [-8.5, -2.82, 13.92], [-8.5, -0.96, 13.92], [-8.5, -4.69, 13.92], [-9.92, -8.47, 14.73], [-9.92, -10.33, 14.73], [-9.92, -6.61, 14.73], [-8.5, 0.0, 15.55], [-2.83, -5.65, 15.55], [-1.42, -2.82, 16.37], [-1.42, -0.96, 16.37], [-1.42, -4.69, 16.37], [-2.83, -8.47, 17.19], [-2.83, -10.33, 17.19], [-2.83, -6.61, 17.19], [-7.08, 0.0, 18.01], [-9.92, -5.65, 18.01], [-8.5, -2.82, 18.82], [-8.5, -0.96, 18.82], [-8.5, -4.69, 18.82], [-9.92, -8.47, 19.64], [-9.92, -10.33, 19.64], [-9.92, -6.61, 19.64], [-8.5, 0.0, 20.46], [-2.83, -5.65, 20.46], [-1.42, -2.82, 21.28], [-1.42, -0.96, 21.28], [-1.42, -4.69, 21.28], [-2.83, -8.47, 22.11], [-2.83, -10.32, 22.11], [-2.83, -6.62, 22.11], [-9.92, -11.27, 22.92], [-9.92, -5.67, 22.92], [-8.5, -2.82, 23.7], [-8.5, -0.96, 23.69], [-8.5, -4.68, 23.69], [-9.92, -8.47, 24.55], [-9.91, -10.34, 24.64], [-9.92, -6.61, 24.64], [-8.5, -0.17, 25.36], [-2.83, -5.45, 25.36], [-1.41, -2.81, 26.23], [-1.41, -0.94, 26.17], [-1.41, -4.69, 26.16], [-8.2, -4.27, 53.16], [-6.06, -2.98, 51.48], [-8.16, -1.71, 49.48], [-8.4, -4.18, 47.84], [-6.2, -2.92, 46.16], [-6.38, -5.42, 44.17], [-8.46, -4.16, 42.49], [-6.13, -2.96, 39.56], [-8.21, -1.69, 37.89], [-8.38, -4.19, 35.89], [-6.19, -2.93, 34.22], [-6.42, -5.39, 32.57], [-8.54, -4.16, 30.55], [-6.32, -2.84, 28.9], [-2.07, -8.03, 53.16], [-8.42, -6.74, 51.48], [-2.02, -5.47, 49.48], [-2.26, -7.95, 47.84], [-8.57, -6.69, 46.16], [-8.74, -9.19, 44.17], [-2.32, -7.92, 42.49], [-8.49, -6.73, 39.56], [-2.07, -5.45, 37.89], [-2.24, -7.96, 35.89], [-8.55, -6.69, 34.22], [-8.78, -9.16, 32.55], [-2.4, -7.94, 30.52], [-8.74, -6.63, 28.83], [-1.59, -0.5, 53.16], [-10.78, -10.51, 51.48], [-4.38, -9.24, 49.48], [-1.78, -0.42, 47.84], [-10.93, -10.46, 46.16], [-8.27, -1.66, 44.17], [-1.84, -0.39, 42.49], [-10.85, -10.49, 39.56], [-4.43, -9.22, 37.89], [-1.77, -0.43, 35.89], [-10.91, -10.46, 34.22], [-8.29, -1.61, 32.5], [-1.91, -0.37, 30.53], [-11.08, -10.34, 28.83], [-3.95, -4.27, 53.16], [-1.81, -2.98, 51.48], [-3.91, -1.71, 49.48], [-4.15, -4.18, 47.84], [-1.95, -2.92, 46.16], [-2.13, -5.42, 44.17], [-4.21, -4.16, 42.49], [-1.88, -2.96, 39.56], [-3.96, -1.69, 37.89], [-4.13, -4.19, 35.89], [-1.94, -2.93, 34.22], [-2.14, -5.4, 32.56], [-4.29, -4.17, 30.6], [-2.16, -2.84, 28.9], [-6.32, -8.03, 53.16], [-4.17, -6.74, 51.48], [-6.27, -5.47, 49.48], [-6.51, -7.95, 47.84], [-4.32, -6.69, 46.16], [-4.49, -9.19, 44.17], [-6.57, -7.92, 42.49], [-4.24, -6.73, 39.56], [-6.32, -5.45, 37.89], [-6.49, -7.96, 35.89], [-4.3, -6.69, 34.22], [-4.52, -9.15, 32.54], [-6.64, -7.93, 30.52], [-4.5, -6.64, 28.85], [-5.84, -0.5, 53.16], [-6.53, -10.51, 51.48], [-8.63, -9.24, 49.48], [-6.03, -0.42, 47.84], [-6.68, -10.46, 46.16], [-4.02, -1.66, 44.17], [-6.09, -0.39, 42.49], [-6.6, -10.49, 39.56], [-8.68, -9.22, 37.89], [-6.02, -0.43, 35.89], [-6.66, -10.46, 34.22], [-4.05, -1.62, 32.52], [-6.16, -0.38, 30.54], [-6.82, -10.31, 28.82]], "largest_force_eV_per_A": 0.034}, "notes_on_the_results": {"warnings": ["Spin–orbit coupling may close or invert GeSb₂Te₄'s gap, so its edges may be out by a few tenths of an eV.", "The comparison with measurements had no search of the whole zone, and took every spin–orbit shift from r²SCAN, so it doesn't test how the edges of GeSb₂Te₄ are found here."]}, "run_times": ["structure search with the learned potential PET-MAD and D3 (276 atoms): 687 s on 16 vCPUs (AMD EPYC).", "r²SCAN+rVV10 potentials and edges of a bulk crystal in our DFT code, 2 runs (7 to 8 atoms): 6 to 18 s each on 16 vCPUs (Intel Xeon).", "HSE06 band edges of a bulk crystal in our DFT code, 2 runs (7 to 8 atoms): 10 to 31 s each on 16 vCPUs (AMD EPYC, Intel Xeon).", "r²SCAN+rVV10 relaxation of a slab in our DFT code, 3 runs (84 to 276 atoms): 96 to 649 s each on 16 vCPUs (Intel Xeon).", "r²SCAN+rVV10 single point of a slab in our DFT code, 3 runs (84 to 276 atoms): 50 to 777 s each on 16 vCPUs (AMD EPYC, Intel Xeon).", "HSE06 band edges of CuAlO₂, at listed points and over the zone, in our DFT code (8 atoms): 14 s on 16 vCPUs (Intel Xeon).", "HSE06 band edges of GeSb₂Te₄, at listed points and over the zone, in our DFT code (7 atoms): 35 s on 16 vCPUs (Intel Xeon).", "HSE06 band edges of GeSb₂Te₄ over the zone, without and with spin–orbit coupling, each started from r²SCAN, in our DFT code (7 atoms): 131 s on 16 vCPUs (Intel Xeon)."]}